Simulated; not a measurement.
{"property": "how strain changes a point defect's energies", "host": "polar Hf0.5Zr0.5O2 with its cations ordered", "formula": "HfZrO4", "defect": "a vacancy of Zr", "symbol": "v_Zr", "method": "Plane-wave PAW DFT, in a supercell of 144 sites with one k-point away from Γ, Gaussian smearing of 0.01 eV and no symmetry, at 0 K and without vibrations, dispersion or spin–orbit coupling. Each charge starts from its own lowest site, structure and spin, which a search of many sites, rebonded shapes and random moves had found in r²SCAN and HSE06, without strain and with an older build. HSE06 relaxed the atoms to 0.005 eV/Å without strain, and to 0.01 at each strain of the series. DD-r²SCAN and r²SCAN each moved the atoms again, without strain. Each method has its own lattice and elastic constants, and its cutoff's middle is 510 eV in HSE06, 570 eV in DD-r²SCAN and 570 eV in r²SCAN. DD-r²SCAN is a dielectric-dependent global hybrid on r²SCAN, whose 20.5% of exact exchange is the inverse of r²SCAN's optical permittivity. Each relaxed cell was searched for lower electronic states. A strained one starts from the unstrained structure and magnetic order, so another form may come lower under strain. Dipoles come from the stress less the perfect supercell's, averaged over the defect's own symmetry. Charged formation energies have Kumagai and Oba's correction, with r²SCAN's static permittivity and its slope in the strain. Their dipoles take the band edge's own slope, in place of the program's estimated offset.", "known_error": "Against measurements, and as a share of their mean size, HSE06 missed the volumes of 12 dopants in Si, Ge, GaAs and diamond by 20% on average, the pressure shifts of 16 levels in Si, Ge, GaAs and InP by 19%, and the traceless dipoles of 6 defects in Si and diamond by 26%, with every clear sign right. Most of those levels' shifts are largely the band's own. No other host was checked, and so no oxide or nitride.", "definitions": "Strain and stress are positive in tension. The conventional cell's a lies along x and its b in the plane of x and y, and tensors are listed as xx, yy, zz, yz, xz and xy. The elastic dipole is minus the formation energy's slope in the strain, with the atoms' chemical potentials fixed. The relaxation volume is that energy's slope in the pressure, where 1 Å³ is 6.24 meV/GPa. It's the crystal's change of volume at a fixed number of sites. An atom's listed neighbours are only its nearest, and may leave out bonds that are over about a tenth longer. So these volumes and the series leave out the new site that a vacancy's atom may take elsewhere, which its formation volume and enthalpy would include. A charged defect's values depend on where its electrons go, and have the Fermi level tied to the valence band's top unless they name the conduction band. Where a strain splits either edge, dipoles and slopes take its mean, while the series takes the highest valence state and the lowest conduction one. Under biaxial strain the crystal is a film on the named plane with a free face, and under uniaxial stress a bar along the named direction with free sides, both by linear elasticity. The values hold only for the printed form and its copies under the host's symmetry. Any form on an unlike site or along an unlike bond wasn't strained, though it can lie close in energy and have slopes of the other sign.", "notes": ["By the search it can also take the charge -1 and 0, at which it wasn't strained.", "In HSE06 the correction for the charge's images gives +3 Å³ of the relaxation volume of the charge -4, which is less sure for that."], "host_crystal": {"space_group": "Pc", "a_b_c_Å": {"HSE06": [5.256, 5.046, 5.072], "DD-r²SCAN": [5.242, 5.034, 5.059], "r²SCAN": [5.265, 5.051, 5.078]}, "β_in_HSE06_degrees": 90.2, "volume_per_atom_Å3": {"HSE06": 11.21, "DD-r²SCAN": 11.13, "r²SCAN": 11.25}, "bulk_modulus_GPa": {"HSE06": 215, "DD-r²SCAN": 227, "r²SCAN": 214}, "elastic_constants_in_HSE06_GPa": {"C11": 370, "C12": 141, "C13": 105, "C22": 415, "C23": 132, "C25": 3, "C33": 406, "C35": 3, "C44": 95, "C46": -2, "C55": 88, "C66": 130}, "band_gap_eV": {"HSE06": 5.63, "DD-r²SCAN": 6.36, "r²SCAN": 4.47}, "gap_under_pressure_meV_per_GPa": {"HSE06": 10.9, "DD-r²SCAN": 13.5, "r²SCAN": 13.0}, "dipole_to_add_per_unit_charge_for_the_conduction_band_in_HSE06_eV": [-0.3, 3.6, 4.3, 0.0, 0.6, 0.0]}, "states": [{"charge": -2, "net_spin_μB": 0, "structure_in_HSE06": {"point_group_within_0.1_Å": "1", "in_words": "One O lies between the sites, with 1 O at 1.45 Å and 1 Hf at 2.11 Å. A site of Zr, which in the perfect crystal has 7 neighbours at a mean 2.16 Å, is empty, with 6 O at 2.15 to 2.54 Å from its middle. A site of O, which in the perfect crystal has 3 neighbours at a mean 2.10 Å, is empty, with 1 Hf at 2.19 Å and 1 Zr at 2.29 Å from its middle. The host's other largest moves are O by 0.46 Å and O by 0.40 Å.", "nearest_atoms_Å": ["O -0.34 -0.40 -0.33", "O -1.77 -0.18 -0.38", "Hf -0.06 -1.61 -2.04", "O 1.25 2.10 1.86", "Zr 2.47 -1.66 0.65", "O -1.58 2.50 1.91", "O -1.49 2.55 -0.86", "O 1.46 2.22 -0.86", "O -0.84 0.06 2.81"]}, "Bader_charges_and_volumes_in_HSE06": "O -0.66 e and 14.3 Å³; the perfect host's Hf +2.78 e and 9.7 Å³; the perfect host's O -1.38 e and 11.9 Å³; the perfect host's Zr +2.74 e and 9.8 Å³", "elastic_dipole_eV": {"HSE06": [-2.9, 11.0, 16.6, -4.1, 1.0, 0.3], "DD-r²SCAN": [-3.4, 10.4, 16.6, -4.5, 0.8, 0.4], "r²SCAN": [-3.9, 9.7, 16.0, -4.3, 0.8, 0.5]}, "relaxation_volume_Å3": {"HSE06": 5.7, "DD-r²SCAN": 5.4, "r²SCAN": 5.2}, "relaxation_volume_with_the_Fermi_level_at_the_conduction_band_Å3": {"HSE06": 2.2, "DD-r²SCAN": 1.1, "r²SCAN": 1.0}, "slopes_of_the_formation_energy": {"meV_per_%_of_biaxial_strain": {"(0 0 1)": {"HSE06": 16, "DD-r²SCAN": 30, "r²SCAN": 39}}, "meV_per_%_of_strain_under_uniaxial_stress": {"[1 0 0]": {"HSE06": 88, "DD-r²SCAN": 95, "r²SCAN": 96}}}}, {"charge": -4, "net_spin_μB": 0, "structure_in_HSE06": {"point_group_within_0.1_Å": "1", "in_words": "A site of Zr, which in the perfect crystal has 7 neighbours at a mean 2.16 Å, is empty, with 7 O at 2.18 to 2.54 Å from its middle. The host's other largest moves are O by 0.48 Å.", "nearest_atoms_Å": ["O 0.93 -1.81 -0.77", "O 1.52 1.04 1.33", "O -1.88 -1.12 -0.85", "O -1.33 1.46 1.37", "O -1.25 1.54 -1.38", "O 1.72 1.16 -1.39", "O -0.58 -0.99 2.30"]}, "elastic_dipole_eV": {"HSE06": [4.6, 19.5, 19.4, -0.3, -1.9, -0.5], "DD-r²SCAN": [4.8, 19.4, 19.6, -0.7, -2.3, -0.7], "r²SCAN": [3.8, 17.8, 18.8, -0.6, -2.2, -0.6]}, "relaxation_volume_Å3": {"HSE06": 10.3, "DD-r²SCAN": 10.1, "r²SCAN": 9.8}, "relaxation_volume_with_the_Fermi_level_at_the_conduction_band_Å3": {"HSE06": 3.4, "DD-r²SCAN": 1.4, "r²SCAN": 1.5}, "slopes_of_the_formation_energy": {"meV_per_%_of_biaxial_strain": {"(0 0 1)": {"HSE06": -128, "DD-r²SCAN": -124, "r²SCAN": -102}}, "meV_per_%_of_strain_under_uniaxial_stress": {"[1 0 0]": {"HSE06": 42, "DD-r²SCAN": 45, "r²SCAN": 49}}}}], "levels": [{"transition": "(-2/-4)", "above_the_valence_band_eV": {"HSE06": 1.98, "DD-r²SCAN": 2.24, "r²SCAN": 1.09}, "growth_of_its_distance_from_the_valence_band_meV_per_GPa": {"HSE06": 15, "DD-r²SCAN": 15, "r²SCAN": 14}, "growth_of_its_distance_from_the_conduction_band_meV_per_GPa": {"HSE06": -4, "DD-r²SCAN": -1, "r²SCAN": -1}}], "agreement_of_the_methods": "Each of the defect's volumes and slopes has 3 methods. Of the 9 that aren't close to zero, they agree on every sign, and their range is a median 14% of the largest size. They agree on the order of the charges' volumes.", "series_in_HSE06": {"hydrostatic_pressure": {"volume_change_%": [-1.5, 0.0, 1.5], "pressure_GPa": [3.38, 0.0, -3.06], "band_gap_eV": [5.668, 5.627, 5.598], "charge_-2": {"change_in_formation_energy_meV": [106, 0, -117], "mean_distance_from_an_empty_site_of_Zr_to_its_neighbours_less_any_that_has_left_its_site_Å": [2.353, 2.378, 2.406]}, "charge_-4": {"change_in_formation_energy_meV": [202, 0, -206], "mean_distance_from_an_empty_site_of_Zr_to_its_neighbours_Å": [2.361, 2.382, 2.406]}, "(-2/-4)_above_the_valence_band_eV": [2.026, 1.979, 1.934]}, "biaxial_strain_on_(0 0 1)": {"strain_%": [-2.0, -1.0, 0.0, 1.0, 2.0], "stress_GPa": [-10.21, -4.89, 0.0, 4.36, 8.01], "volume_change_per_unit_strain": 1.42, "band_gap_eV": [5.648, 5.638, 5.627, 5.625, 5.643], "rise_of_the_valence_top_beyond_its_mean_slope_meV": [0, -1, 0, -4, -19], "charge_-2": {"change_in_formation_energy_meV": [-154, -41, 0, -3, -27], "mean_distance_from_an_empty_site_of_Zr_to_its_neighbours_less_any_that_has_left_its_site_Å": [2.341, 2.358, 2.378, 2.401, 2.427]}, "charge_-4": {"change_in_formation_energy_meV": [135, 103, 0, -141, -286], "mean_distance_from_an_empty_site_of_Zr_to_its_neighbours_Å": [2.346, 2.363, 2.382, 2.403, 2.425]}, "(-2/-4)_above_the_valence_band_eV": [2.123, 2.051, 1.979, 1.91, 1.849]}, "uniaxial_stress_along_[1 0 0]": {"strain_%": [-1.0, 0.0, 1.0], "stress_GPa": [-3.24, 0.0, 2.98], "volume_change_per_unit_strain": 0.55, "band_gap_eV": [5.607, 5.627, 5.648], "charge_-2": {"change_in_formation_energy_meV": [-95, 0, 81], "mean_distance_from_an_empty_site_of_Zr_to_its_neighbours_less_any_that_has_left_its_site_Å": [2.368, 2.378, 2.388]}, "charge_-4": {"change_in_formation_energy_meV": [-47, 0, 32], "mean_distance_from_an_empty_site_of_Zr_to_its_neighbours_Å": [2.374, 2.382, 2.39]}, "(-2/-4)_above_the_valence_band_eV": [2.003, 1.979, 1.954]}}, "run_times": ["HSE06 relaxation and search for lower states of the perfect supercell, in the DFT code (144 atoms): 38 s on one H100.", "HSE06 relaxation and search for lower states, in the DFT code, 2 runs (143 atoms): 41 to 42 s each on one H200.", "HSE06 relaxations and searches for lower states under strain of the perfect supercell, in the DFT code, 2 runs (144 atoms): 71 to 140 s each on one H200.", "HSE06 relaxations and searches for lower states under strain of the perfect supercell, in the DFT code (144 atoms): 72 s on one H100.", "HSE06 relaxations and searches for lower states under strain, in the DFT code, 2 runs (143 atoms): 257 to 275 s each on one H200.", "DD-r²SCAN relaxation and search for lower states of the perfect supercell, in the DFT code (144 atoms): 51 s on one H100.", "DD-r²SCAN relaxation and search for lower states, in the DFT code, 2 runs (143 atoms): 49 to 62 s each on one H200.", "r²SCAN relaxation and search for lower states of the perfect supercell, in the DFT code (144 atoms): 185 s on 8 vCPUs (AMD EPYC).", "r²SCAN relaxation and search for lower states, in the DFT code, 2 runs (143 atoms): 204 to 357 s each on 8 vCPUs (AMD EPYC, Intel Xeon)."]}